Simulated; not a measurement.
{"what": "One Ar atom of 50 eV hits GaN(0001), with three Cl for every four top Ga atoms, along the normal, as an ion from a plasma would", "aimed_at": "point 1 of an evenly scattered sequence", "series": "Other records change one of the energy, the projectile, the angle, the aim and the surface.", "method": "Born–Oppenheimer dynamics on r²SCAN forces from plane-wave PAW DFT in VASP, at a cutoff of 400 eV, with the PAW files N_GW_new, Ga_d_GW, H_GW, Cl_h and Ar_GW, the Γ point, Gaussian smearing of 0.08 eV and no dipole correction. Our script moved the atoms by velocity Verlet, with a varying time step. The slab was relaxed in r²SCAN, to forces of 0.03 eV/Å, and starts at rest, with no thermal or zero-point motion. The Ar arrives as a neutral atom with 50 eV far from the surface, and stands for an ion that has been neutralised on its way in. The atoms at the slab's back are on weak springs, with friction and a mass of at least 16 daltons, so that they take up the shock as a deep solid would. Atoms over 4.1 Å to the side of the first contact have a weaker friction, which takes up what would have spread sideways, unless the projectile has touched them or they're off their sites. Spin-polarised states are tried as atoms come loose. They're also tried every 70 steps while a bond is broken. From 229 fs on, up to 32 more trials come every four steps while a recoil of B, C, N, O, S, Se, Mo or W that has been torn from its bonds has no moment, or has come back with a high spin (when a lower one is tried), and up to 20 of them every ten steps while a bond is broken and there's no spin. A torn recoil counts as loose. If a trial's state is lower, and the atom or group that gains the moment is loose, that gets the difference back as motion, having been pulled back by too high a state. Otherwise the difference is lost. Whatever comes clear of the slab is taken out of the cell, and its energy is corrected for the rest of its way by calculating it and the slab apart. The run ends 60 fs after the last atom had 1 eV or was on its way out, or at a limit of time or steps. It goes on for up to 510 fs after the hardest collision while a halogen, or a projectile heavier than He, is driven in and most of the energy is potential, since it may then rebound. If a bond has changed, an atom other than H is over 2 Å from its place, or the slab has gained or lost an atom, it's then relaxed with its back held, which is a sudden quench.", "surface": "The slab was cut from the bulk crystal, with 4 bilayers, and H on three in four of the back's N atoms, which fills its bands. The lowest 2 bilayers and those H are held. The best arrangements from annealing with the learned potential PET-MAD-S were at most 0.01 eV lower in DFT. The slab is undoped, so the field of the crystal's spontaneous polarisation isn't screened by carriers. In the pattern that was calculated for this cell, two Cl in three lean into uneven bridges. For this impact it was thickened by 5.1 Å of its crystal. The cell is Ga₇₂Cl₉N₇₂H₉, over 105 Å², and 16.7 Å thick. Here only 33 atoms count as its back, and the rest are free.", "known_errors": "This is one trajectory, and no yield or mean. The first collision changes smoothly with the aim and the energy, but what leaves and what damage stays can change wholly with a shift of a few tenths of an Å, as a real surface's vibrations would bring. The surface is undamaged, where one under a plasma is soon disordered. The electrons stay in their ground state, so an ion's neutralisation energy and any heating of the electrons are left out. Along the part of its path that lies no more than 1 Å outside the slab, Lindhard and Scharff's formula puts the projectile's loss to them at 3.5 eV (7% of its energy), which is only a rough guide for so slow an atom, and ignores the slab's gap, which should lessen it. The usual cells' sizes and frictions were tested with the learned potential NEP89 and a ZBL repulsion, on 780 impacts of Ar at 25 to 75 eV on 13 surfaces, against cells of about 800 to 1,500 atoms, which for the amorphous ones were wider but no deeper. The projectile's fate was the same in 97%, and the energy that it kept differed by a mean 0.4% of the impact's. Where either cell lost an atom off its top, both lost as many in about 70%. The counts of broken bonds differed by 28% of their mean. This sort of impact hasn't been checked against measurements.", "depths": "Depths count down from the host's top, which is the highest atom of its own elements in the slab at rest, outside any loose molecule, and are negative above that. Bonds are judged by distance.", "first_atoms_near_the_line_of_flight_in_r²SCAN": [{"atom": "Cl", "depth_Å": -1.84, "off_the_line_by_Å": 1.42, "bonded_to": "2 Ga", "its_shortest_bond_Å": 2.31, "Bader_charge_e": -0.6}, {"atom": "Ga", "depth_Å": 0.09, "off_the_line_by_Å": 0.16, "bonded_to": "1 Cl and 3 N", "its_shortest_bond_Å": 1.94, "Bader_charge_e": 1.62}, {"atom": "N", "depth_Å": 0.66, "off_the_line_by_Å": 1.7, "bonded_to": "4 Ga", "its_shortest_bond_Å": 1.94, "Bader_charge_e": -1.56}, {"atom": "N", "depth_Å": 0.73, "off_the_line_by_Å": 1.89, "bonded_to": "4 Ga", "its_shortest_bond_Å": 1.94, "Bader_charge_e": -1.57}], "outcome_in_r²SCAN": "The Ar is reflected, and keeps 7.56 eV (15.1% of its energy). Knocked off the top: Cl. Once relaxed, atoms of the slab that have moved by over 1 Å: 2 Ga, 5 Cl and 1 N (the deepest began 0.7 Å beneath the host's top). The furthest move is 3.76 Å. Bonds between its remaining atoms that are broken: 5 Ga–Cl and 4 Ga–N. New ones: 5 Ga–Cl and 1 Ga–N (2.16 to 2.46 Å).", "the_trajectory_in_r²SCAN": {"fs": 622, "steps": 261, "the_projectile's_greatest_depth_Å": -0.72, "its_closest_approaches_Å": {"Cl": 1.76, "Ga": 1.5, "N": 1.8}, "falls_to_a_lower_electronic_state": ["0.34 eV at 112 fs", "0.08 eV at 308 fs"], "what_came_clear": [{"what": "Ar", "through": "the top", "clear_after_fs": 171, "kinetic_energy_far_away_eV": 7.56, "degrees_from_the_normal": 35, "turned_by_degrees": 145, "cost_of_the_rest_of_its_way_when_taken_out_eV": 0.03}, {"what": "Cl", "through": "the top", "clear_after_fs": 253, "from_depths_Å": [-2.1], "degrees_from_the_normal": 66, "cost_of_the_rest_of_its_way_when_taken_out_eV": 0.42}], "greatest_kinetic_energy_of_one_of_the_slab's_atoms_eV": {"N": {"in_the_trajectory": 3.68, "from_a_head-on_collision_of_two_free_atoms": 38.44}, "Ga": {"in_the_trajectory": 10.84, "from_a_head-on_collision_of_two_free_atoms": 46.31}, "Cl": {"in_the_trajectory": 8.82, "from_a_head-on_collision_of_two_free_atoms": 49.82}}, "where_the_energy_is_at_the_end_eV": {"the_motion_of_all_that_left": 8.49, "the_motion_of_all_that_stayed": 7.84, "potential_energy": 18.53, "taken_up_by_friction": 15.66, "lost_in_changes_of_electronic_state": 0.42, "lost_by_the_total's_error": -0.96}, "some_steps": {"columns": ["fs", "the projectile's depth, Å", "its kinetic energy, eV", "its nearest atom, Å", "the slab's kinetic energy, eV", "the potential energy, eV"], "rows": [[0.8, -5.22, 50.02, "Cl 3.67", 0.0, -0.02], [5.0, -4.57, 49.95, "Cl 3.08", 0.0, 0.07], [9.2, -3.92, 49.18, "Cl 2.53", 0.01, 0.84], [13.5, -3.28, 45.72, "Cl 2.05", 0.14, 4.17], [18.0, -2.63, 38.5, "Cl 1.77", 1.58, 9.99], [22.9, -2.0, 33.9, "Cl 1.89", 6.07, 10.08], [28.1, -1.4, 28.58, "Ga 1.64", 9.79, 11.63], [31.6, -1.08, 19.49, "Ga 1.50", 12.65, 18.0], [55.1, -0.82, 4.74, "Ga 1.98", 23.56, 21.76], [96.0, -2.38, 5.21, "Cl 2.04", 13.33, 30.81], [130.0, -3.78, 7.09, "Cl 2.63", 12.97, 28.29], [162.6, -5.36, 7.59, "Cl 3.75", 15.04, 24.87], [203.8, null, null, null, 17.3, 21.14], [622.1, null, null, null, 7.85, 18.53]]}}, "the_hardest_collision": {"about": "The step with the greatest force on the projectile, before anything had left. Its potential energy counts from the slab at rest and the projectile far away, and is a single point in each method on r²SCAN's structures.", "fs": 31.6, "depth_Å": -1.08, "nearest_atom": "Ga", "distance_Å": 1.5, "r²SCAN_force_eV_per_Å": 49.6, "the_projectile's_kinetic_energy_eV": 19.49, "potential_energy_eV": {"r²SCAN": 18.0, "r²SCAN+rVV10": 17.74, "PBEsol": 16.92, "RPBE": 18.98}, "the_methods'_spread": "2.06 eV, which is 4% of the impact's energy"}, "afterwards": {"about": "The slab was relaxed in r²SCAN to forces of 0.03 eV/Å, which can leave a few tenths of an eV of strain. The lasting energy is that of this slab, and of each atom or group that was taken out, relaxed and at rest, over the untouched slab's and the free projectile's. The other methods' are single points on r²SCAN's structures.", "lasting_energy_eV (negative is downhill)": {"r²SCAN": 8.04, "r²SCAN+rVV10": 8.55, "PBEsol": 8.15, "RPBE": 6.14}, "methods_on_its_sign": "they agree", "starting_places_with_no_like_atom_within_1_Å": "2 Ga, 6 Cl and 1 N", "net_moment_before_and_after_μB": [0.0, 1.0], "the_furthest_moves_of_over_1_Å": ["Cl from 0.47 -1.34 1.84 to -0.69 1.16 4.40", "Cl from -1.69 -3.80 1.80 to -1.82 -1.11 2.13", "Ga from 0.11 -0.12 -0.09 to -0.49 0.96 2.29", "Cl from 3.76 -0.70 1.84 to 1.80 -1.80 1.93", "Cl from -4.04 -1.34 1.80 to -5.35 -0.05 2.22", "Cl from 5.38 2.72 2.10 to 4.22 3.80 1.86", "N from -0.75 1.53 -0.66 to -0.97 1.91 0.82", "Ga from 0.02 -3.19 0.00 to 0.69 -1.82 -0.10"]}, "tests": [{"test": "The whole impact again in PBEsol, on the slab relaxed in that at the same lattice", "outcome": "The Ar is reflected, and keeps 6.41 eV (12.8% of its energy). Knocked off the top: Cl. Once relaxed, atoms of the slab that have moved by over 1 Å: 7 Cl (the deepest began 1.8 Å above the host's top). The furthest move is 2.52 Å. Bonds between its remaining atoms that are broken: 6 Ga–Cl. New ones: 4 Ga–Cl (2.49 to 2.64 Å).", "the_projectile's_greatest_depth_Å": -0.82, "the_fastest_recoil_eV": 14.66}, {"test": "The whole impact again in RPBE, on the slab relaxed in that at the same lattice", "outcome": "The Ar is reflected, and keeps 7.51 eV (15.0% of its energy). Knocked off the top: Cl and Cl. Knocked clear, but too slow to get away: Cl. Once relaxed, atoms of the slab that have moved by over 1 Å: 6 Cl and 1 N (the deepest began 0.7 Å beneath the host's top), of which 1 took a like atom's place. The furthest move is 3.09 Å. Bonds between its remaining atoms that are broken: 7 Ga–Cl and 1 Ga–N. New ones: 4 Ga–Cl and 1 Ga–Ga (2.21 to 2.57 Å).", "the_projectile's_greatest_depth_Å": -0.68, "the_fastest_recoil_eV": 9.45}], "starting_structure": {"about": "36 atoms at and beneath the first contact, relaxed in r²SCAN. All places are in Cartesian Å, with x and y from the aim, and z from the host's top. The line of flight crosses x = y = 0 at z = 4.09.", "cell": [[-5.503, 9.531, 0.0], [-11.006, 0.0, 0.0], [0.0, 0.0, 30.7]], "r²SCAN_gap_on_these_k-points_eV": 2.55, "atoms": ["Cl -2.21 1.53 2.10", "Cl 0.47 -1.34 1.84", "Cl 1.55 1.83 1.84", "Cl 3.76 -0.70 1.84", "Cl -1.69 -3.80 1.80", "Cl -4.04 -1.34 1.80", "Ga 0.18 3.14 0.00", "Ga 0.02 -3.19 0.00", "Ga -2.62 1.54 -0.04", "Ga 2.87 -1.62 -0.08", "Ga 0.11 -0.12 -0.09", "Ga 2.78 1.53 -0.09", "Ga -2.77 -1.63 -0.12", "N -0.75 1.53 -0.66", "N 1.88 -3.18 -0.66", "N 4.64 1.45 -0.66", "N -3.58 3.11 -0.68", "N -0.93 -1.65 -0.73", "N 1.99 3.20 -0.74", "N -3.61 0.01 -0.75", "N -0.88 4.63 -0.75", "N 1.92 -0.07 -0.77", "N -3.58 -3.25 -0.79", "Ga -0.81 1.53 -2.64", "Ga 1.92 -3.23 -2.64", "Ga -3.59 -0.04 -2.68", "Ga -0.86 -1.65 -2.69", "Ga 1.94 3.14 -2.69", "Ga 1.93 -0.06 -2.71", "N -2.64 1.54 -3.31", "N 0.08 -0.07 -3.32", "N 0.10 3.11 -3.33", "N 0.09 -3.23 -3.32", "N 2.84 1.54 -3.33", "N 2.85 -1.66 -3.33", "N -2.68 -1.63 -3.35"]}, "run_times": ["r²SCAN relaxation in VASP (162 atoms): 3,050 s on 32 vCPUs (AMD EPYC).", "single points of a free atom or molecule in VASP, in several spin states (r²SCAN), 2 runs (1 atoms): 28 to 32 s each on 16 vCPUs (AMD EPYC).", "a leg of a r²SCAN trajectory in VASP, 12 runs (163 atoms): 6,329 to 10,917 s each on 32 vCPUs (AMD EPYC).", "single points in VASP (r²SCAN, r²SCAN+rVV10, PBEsol, RPBE), 3 runs (161 to 163 atoms): 408 to 991 s each on 32 vCPUs (AMD EPYC).", "single points of a free atom or molecule in VASP, in several spin states (r²SCAN, r²SCAN+rVV10, PBEsol, RPBE), 2 runs (1 atoms): 54 to 68 s each on 16 vCPUs (AMD EPYC).", "r²SCAN relaxation in VASP, after an impact (161 atoms): 6,937 s on 32 vCPUs (AMD EPYC).", "r²SCAN single point in VASP, with Bader's charges by critic2 (162 atoms): 350 s on 32 vCPUs (AMD EPYC).", "PBEsol relaxation in VASP (162 atoms): 3,136 s on 32 vCPUs (AMD EPYC).", "single points of a free atom or molecule in VASP, in several spin states (PBEsol), 2 runs (1 to 2 atoms): 13 to 59 s each on 16 vCPUs (AMD EPYC, Intel Xeon).", "a leg of a PBEsol trajectory in VASP, 4 runs (163 atoms): 3,475 to 8,752 s each on 32 vCPUs (AMD EPYC).", "PBEsol relaxation in VASP, after an impact (161 atoms): 2,627 s on 32 vCPUs (AMD EPYC).", "RPBE relaxation in VASP (162 atoms): 3,368 s on 32 vCPUs (AMD EPYC).", "single points of a free atom or molecule in VASP, in several spin states (RPBE), 2 runs (1 atoms): 13 to 24 s each on 16 vCPUs (AMD EPYC).", "a leg of a RPBE trajectory in VASP, 8 runs (163 atoms): 2,230 to 7,794 s each on 32 vCPUs (AMD EPYC, Intel Xeon).", "RPBE relaxation in VASP, after an impact (159 atoms): 1,597 s on 32 vCPUs (AMD EPYC)."]}